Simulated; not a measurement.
{"material": "Im-3m Na(110) on Ia-3 Gd₂O₃(110)", "family": "metals on semiconductors and insulators", "design": {"substrate": "Gd2O3", "film": "Na", "fit": 1}, "method": "One abrupt interface between two stoichiometric slabs in vacuum, at 0 K, with the film strained to the substrate. Indices are on the axes of each space group's standard setting. Each crystal was relaxed beforehand in r²SCAN+rVV10 in VASP. The learned potential PET-MAD ranked its faces and endings, and with D3 chose the arrangement, and but for magnetic metals and some other magnets set the film's thinning and inner displacements and each slab's far face, which DFT holds as they are. r²SCAN+rVV10 in our DFT code (PAW, 480 eV, dipole correction) relaxed up to 6 Å on each side of the interface, and the same atoms of each slab alone, for up to three pairs of endings. The values are those of the pair with the highest work of separation less the cost of its two cuts, which is the potential's less what the bare slabs gain in DFT. Band edges are those of the unstrained bulk crystals in HSE06, plus any spin–orbit shift from r²SCAN in VASP, lined up by the atoms' potentials in each slab's middle, and followed to the interface along any field there.", "check_against_measurements": {"summary": "The barriers were compared with published measurements on 249 pairs, whatever face was measured and with a pair's two barriers related by its measured gap, and were 0.45 eV off for electrons and 0.53 for holes (root mean square), with the largest misses on wide gaps. Their differences between two substrates under one metal beat predicting none, though for electrons only narrowly without the gaps of over 5 eV, but those between two metals on one substrate didn't: they were 0.44 eV off against 0.38, though 70% of those measured at 0.2 eV or more had the right sign. The works were compared with those of 62 pairs, mostly from liquid drops on ceramics or glass and then raised by 28% (the median by which the solid metals' calculated surface energies exceed their liquids' measured surface tensions), and were 0.76 J/m² too high on average, most of all on nitrides, SiC and diamond, and their differences were worse than predicting none (1.04 against 0.54 J/m²). The dipole is unchecked. Where two metals' barriers were calculated to differ by 0.65 eV or more, the measured difference was typically a third of that, so a ranking of metals is the calculation's, and may not hold in real contacts. The 25 electron barriers that were calculated at 0.6 eV or less, with 1.5 eV or more for holes, were 0.5 eV too low on average. About a fifth of the library was added after this comparison: most of its magnets, ordered alloys and semimetals, every crystal of over 24 atoms, and those with Pr, Nd or a noble gas. Eleven electron barriers with those metals, seven of them Cr's, were then 0.77 eV off, or 0.43 without Cr on BN, which was 2.2 eV too low. Three more were stopped unfinished.", "properties": {"electron barrier": {"bar": "missed, with an error in a change of substrate of 0.63 eV, against a bar of 0.40 and 1.31 for predicting no change", "least_change_taken_as_resolved": "0.65 eV"}, "hole barrier": {"bar": "missed, with an error in a change of substrate of 0.80 eV, against a bar of 0.40 and 1.71 for predicting no change", "least_change_taken_as_resolved": "0.8 eV"}}, "failed": {"a barrier's change between two metals on one substrate": "an error of 0.44 eV, against a bar of 0.40 and 0.38 for predicting no change", "work of separation": "an error in a change of 1.04 J/m², against a bar of 0.45 and 0.54 for predicting no change"}}, "known_limit": "Against measurements of liquid metals on crystals with a gap, this method's works of separation did worse than predicting no change. They are those of ideal, clean faces, and can be many times the measured ones, above all on diamond, SiC and nitrides. Where our DFT code holds a lanthanide's 4f shell in the core, it uses pslibrary's PAW files with an added f projector. That projector was set by agreement with VASP, so a repeat in VASP isn't wholly independent.", "warnings": ["The 4f electrons of Gd are held in the core, as for a trivalent atom, by pslibrary's PAW files with an added f projector that was set by agreement with VASP.", "Only those faces of Gd₂O₃ that have small cells were tried, so it may have one of lower energy.", "Nothing tests how far the two crystals would react in time, or whether this interface could be grown. Other faces, endings or oxygen contents can give very different values."], "caution": "Some of these results are doubtful; see the notes after them.", "substrate": {"formula": "Gd2O3", "space_group": "Ia-3", "lattice_lengths_A": [10.717, 10.717, 10.717], "face": "(110)", "cells_in_the_ending": 1, "outer_planes_before_relaxing": "Gd₃O₃, GdO₃ at 0.4 Å, GdO₃ at 1.9 Å, Gd₃O₂ at 2.2 Å", "on_the_relaxed_bare_face": "each element's outermost atom lies at a depth of 0.0 Å for O and 0.0 Å for Gd", "hse06_gap_eV": 5.39, "r2scan_rvv10_gap_without_spin_orbit_coupling_eV": 4.34, "spin_orbit_coupling_included": true, "bare_ionisation_energy_eV": 5.69, "bare_electron_affinity_eV": 0.29}, "film": {"formula": "Na", "space_group": "Im-3m", "lattice_lengths_A": [4.183, 4.183, 4.183], "face": "(110)", "cells_in_the_ending": 1, "outer_planes_before_relaxing": "Na, Na at 3.0 Å", "note": "The lattice lengths are the unstrained crystal's, and the bare levels the strained film's.", "bare_work_function_eV": 2.97}, "fit": "13 cells of Na(110) on 2 of Gd₂O₃(110), with [3-3-1] along [1-1-1], in 162.4 Å² and 252 atoms; the film is strained by +4.0% and −2.9% in the plane and +0.6% along its normal", "values": {"electron_barrier_eV": 1.21, "hole_barrier_eV": 4.18, "work_of_separation_J_per_m2": 0.71, "shortest_distance_across_A": 2.21, "interface_dipole_eV": 1.46}, "standard_errors": {"work_of_separation_J_per_m2": 0.01, "electron_barrier_eV": 0.06, "hole_barrier_eV": 0.06, "interface_dipole_eV": 0.05, "shortest_distance_across_A": 0.01}, "definitions": {"electron_barrier_eV": "The substrate's conduction edge less the Fermi level.", "hole_barrier_eV": "The Fermi level less the substrate's valence edge.", "work_of_separation_J_per_m2": "The energy to part the interface into two relaxed slabs, with the film still strained.", "shortest_distance_across_A": "The shortest distance between an atom of the substrate and one of the film.", "interface_dipole_eV": "How far joining raises the film's levels against the substrate's, from where a common vacuum level puts them.", "standard_errors": "Rough allowances for tied endings, a field in a slab, charge in r²SCAN's bands or a semimetal's gap on the k-mesh. They aren't statistical, and leave out the method's own error."}, "search": ["the learned potential PET-MAD, with D3's dispersion, relaxed 32 placings of 2 pairs of endings, and has a work of separation of 0.77 J/m² for this one", "Gd₂O₃ ends, before relaxing and in one cell of its face, in Gd₃O₃, GdO₃ at 0.4 Å, GdO₃ at 1.9 Å, Gd₃O₂ at 2.2 Å", "the potential has no spin, and was given Y in place of Gd"], "other_endings": ["in the same DFT with Gd₂O₃ ending in GdO₃, Gd₃O₂ at 0.4 Å, O at 0.6 Å, Gd₃O₃ at 2.1 Å, which ranks 0.02 J/m² behind: electron barrier 1.10 eV, hole barrier 4.29 eV, dipole +1.36 eV and work of separation 0.69 J/m², with a bare ionisation energy of 5.90 eV for Gd₂O₃ and Na–O nearest across (its joined cell's furthest atom, of Na, moved 1.73 Å; less sure, for a rearranged joined cell and a slab that may have changed form)", "another pair of endings ties with the first, in this ranking or in the potential's alone, so its values could have come first"], "bonding": "shortest distance across 2.21 Å (Na–O, the film's atom first); contacts within 1.17 times their covalent radii and 0.7 Å of both atoms' shortest: Na–O 8.0 per nm² at 2.21–2.65 Å, Na–Gd 1.8 per nm² at 3.53–3.84 Å", "structure": {"cell_A": [[9.281, 0.0, 0.0], [3.094, 17.5, 0.0], [0.0, 0.0, 43.2]], "symbols": "O Gd O O Gd Gd O O Gd O Gd O O O Gd Gd O O O Gd O Gd O O Gd Gd O O Gd O Gd O O O Gd Gd O O O Gd O Gd O O Gd Gd O O Gd O Gd O O O Gd Gd O O O Gd O Gd O O Gd Gd O O Gd O Gd O O O Gd Gd O O O Gd O Gd O O Gd Gd O O Gd O Gd O O O Gd Gd O O O Gd O Gd O O Gd Gd O O Gd O Gd O O O Gd Gd O O O Gd O Gd O O Gd Gd O O Gd O Gd O O O Gd Gd O O O Gd O Gd O O Gd Gd O O Gd O Gd O O O Gd Gd O O O Gd O Gd O O Gd Gd O O Gd O Gd O O O Gd Gd O O O Gd O Gd O O Gd Gd O O Gd O Gd O O O Gd Gd O O O Gd Na Na Na Na Na Na Na Na Na Na Na Na Na Na Na Na Na Na Na Na Na Na Na Na Na Na Na Na Na Na Na Na Na Na Na Na Na Na Na Na Na Na Na Na Na Na Na Na Na Na Na Na", "substrate_atoms": 200, "positions_from_the_learned_potential_A": [[0.88, 4.3, 7.45], [4.34, 0.21, 7.65], [3.85, 2.33, 7.52], [6.72, 5.98, 7.69], [1.56, 2.26, 7.83], [4.66, 6.6, 7.84], [2.48, 7.08, 7.73], [8.64, 2.02, 8.03], [8.04, 4.23, 7.99], [2.29, 0.02, 8.06], [1.75, 5.41, 9.15], [5.31, 7.93, 9.36], [5.32, 0.85, 9.44], [4.09, 5.29, 9.43], [4.47, 3.04, 9.53], [7.53, 7.35, 9.44], [6.68, 3.42, 9.66], [2.13, 3.16, 9.73], [8.82, 5.47, 9.67], [7.56, 1.28, 9.76], [8.54, 8.64, 11.07], [4.43, 6.73, 11.2], [2.1, 6.54, 11.15], [8.81, 2.34, 11.33], [7.74, 4.38, 11.41], [4.63, 0.0, 11.42], [6.66, 6.42, 11.47], [4.1, 2.22, 11.65], [1.75, 2.04, 11.64], [6.93, 0.08, 11.73], [7.93, 7.52, 13.01], [6.68, 3.27, 13.08], [4.1, 5.64, 13.1], [8.79, 5.32, 13.18], [1.74, 5.74, 13.25], [7.93, 1.37, 13.25], [2.08, 3.5, 13.32], [10.14, 7.94, 13.4], [0.86, 0.82, 13.42], [4.45, 3.42, 13.49], [3.95, 8.74, 14.82], [7.54, 4.51, 14.91], [6.93, 6.8, 14.92], [3.83, 1.87, 15.05], [4.64, 6.56, 15.14], [1.55, 2.19, 15.14], [8.54, 2.5, 15.24], [2.35, 6.32, 15.37], [1.74, 8.61, 15.38], [5.33, 4.38, 15.46], [7.93, 0.96, 16.8], [2.24, 3.55, 16.87], [8.43, 5.19, 16.89], [1.01, 0.88, 16.97], [7.54, 7.38, 17.04], [4.45, 3.01, 17.04], [9.77, 7.81, 17.11], [5.18, 7.49, 17.19], [5.7, 1.11, 17.2], [1.35, 5.61, 17.28], [5.45, 4.3, 18.61], [1.35, 2.32, 18.7], [8.27, 2.14, 18.71], [2.6, 6.7, 18.84], [4.64, 0.0, 18.93], [7.73, 4.38, 18.93], [3.58, 2.05, 19.03], [7.2, 6.61, 19.16], [4.83, 6.43, 19.17], [10.02, 4.45, 19.25], [4.85, 3.15, 20.52], [9.75, 7.65, 20.64], [1.0, 1.24, 20.64], [5.72, 0.94, 20.73], [7.93, 1.36, 20.76], [1.75, 5.75, 20.75], [5.18, 7.89, 20.87], [7.06, 3.55, 20.97], [3.95, 5.19, 20.96], [7.51, 7.8, 20.96], [0.89, 4.34, 22.35], [4.45, 0.11, 22.42], [3.82, 2.38, 22.38], [6.9, 6.26, 22.57], [1.55, 2.17, 22.65], [4.59, 6.56, 22.67], [2.33, 6.88, 22.74], [8.57, 1.95, 22.89], [7.93, 4.24, 22.9], [5.33, 17.5, 23.03], [1.73, 5.23, 24.19], [5.34, 7.94, 24.36], [5.35, 0.85, 24.37], [4.02, 5.17, 24.29], [4.46, 3.04, 24.36], [7.5, 7.38, 24.34], [6.69, 3.34, 24.49], [2.18, 3.07, 24.61], [8.84, 5.64, 24.61], [7.46, 1.19, 24.6], [7.06, 13.05, 7.45], [10.53, 8.96, 7.65], [10.04, 11.08, 7.52], [3.62, 14.73, 7.69], [7.75, 11.01, 7.83], [10.85, 15.35, 7.84], [8.67, 15.83, 7.73], [5.54, 10.77, 8.03], [4.95, 12.98, 7.99], [8.47, 8.77, 8.06], [7.94, 14.16, 9.15], [11.5, 16.68, 9.36], [2.23, 9.6, 9.44], [10.27, 14.04, 9.43], [10.66, 11.79, 9.53], [4.44, 16.1, 9.44], [3.59, 12.17, 9.66], [8.32, 11.91, 9.73], [5.72, 14.22, 9.67], [4.47, 10.03, 9.76], [5.45, 17.39, 11.07], [10.62, 15.48, 11.2], [8.28, 15.29, 11.15], [5.72, 11.09, 11.33], [4.65, 13.13, 11.41], [10.82, 8.75, 11.42], [3.57, 15.17, 11.47], [10.28, 10.97, 11.65], [7.94, 10.79, 11.64], [3.84, 8.83, 11.73], [4.83, 16.27, 13.01], [3.58, 12.02, 13.08], [10.29, 14.39, 13.1], [5.7, 14.07, 13.18], [7.93, 14.49, 13.25], [4.83, 10.12, 13.25], [8.27, 12.25, 13.32], [7.04, 16.69, 13.4], [7.04, 9.57, 13.42], [10.63, 12.17, 13.49], [10.14, 17.49, 14.82], [4.45, 13.26, 14.91], [3.83, 15.55, 14.92], [10.02, 10.62, 15.05], [10.83, 15.31, 15.14], [7.73, 10.94, 15.14], [5.45, 11.25, 15.24], [8.54, 15.07, 15.37], [7.93, 17.36, 15.38], [11.52, 13.13, 15.46], [4.83, 9.71, 16.8], [8.43, 12.3, 16.87], [5.33, 13.94, 16.89], [7.2, 9.63, 16.97], [4.45, 16.13, 17.04], [10.63, 11.76, 17.04], [6.68, 16.56, 17.11], [11.36, 16.24, 17.19], [2.6, 9.86, 17.2], [7.54, 14.36, 17.28], [2.35, 13.05, 18.61], [7.54, 11.07, 18.7], [5.18, 10.89, 18.71], [8.79, 15.45, 18.84], [10.83, 8.75, 18.93], [4.64, 13.13, 18.93], [9.77, 10.8, 19.03], [4.1, 15.36, 19.16], [11.02, 15.18, 19.17], [6.93, 13.2, 19.25], [11.03, 11.9, 20.52], [6.66, 16.41, 20.64], [7.18, 9.99, 20.64], [2.61, 9.7, 20.74], [4.82, 10.11, 20.75], [7.94, 14.51, 20.75], [11.38, 16.63, 20.89], [3.96, 12.32, 20.97], [10.14, 13.94, 20.97], [4.43, 16.55, 20.98], [7.05, 13.11, 22.36], [10.61, 8.86, 22.4], [9.98, 11.13, 22.37], [3.84, 15.0, 22.62], [7.72, 10.92, 22.64], [10.79, 15.31, 22.69], [8.53, 15.62, 22.74], [5.46, 10.71, 22.86], [4.82, 12.98, 22.91], [8.4, 8.76, 23.01], [7.92, 13.97, 24.17], [11.55, 16.69, 24.4], [2.19, 9.59, 24.35], [10.19, 13.92, 24.31], [10.59, 11.77, 24.36], [4.43, 16.14, 24.4], [3.54, 12.06, 24.44], [8.33, 11.82, 24.62], [5.77, 14.39, 24.8], [4.31, 9.92, 24.51], [1.62, 8.03, 35.75], [1.98, 6.01, 32.77], [1.77, 8.41, 29.89], [1.79, 5.47, 28.33], [4.24, 10.72, 35.75], [4.59, 8.7, 32.77], [4.19, 11.07, 30.06], [4.97, 9.22, 27.86], [4.95, 6.68, 35.75], [5.31, 4.66, 32.77], [4.9, 6.67, 29.92], [4.58, 6.44, 26.07], [7.57, 9.38, 35.75], [7.93, 7.35, 32.77], [7.74, 9.69, 30.09], [7.99, 7.43, 27.93], [10.19, 12.07, 35.75], [10.54, 10.04, 32.77], [10.35, 12.08, 28.88], [10.78, 8.69, 26.32], [3.52, 14.76, 35.75], [3.88, 12.74, 32.77], [3.66, 14.53, 29.89], [4.28, 12.94, 26.36], [6.14, 17.45, 35.75], [6.5, 15.43, 32.77], [6.52, 17.35, 29.84], [6.45, 14.81, 27.15], [6.86, 13.41, 35.75], [7.21, 11.39, 32.77], [7.04, 13.18, 29.92], [7.58, 11.01, 26.55], [9.47, 16.11, 35.75], [9.83, 14.08, 32.77], [9.55, 15.71, 29.56], [10.61, 15.29, 26.08], [9.0, 1.3, 35.75], [3.17, 16.78, 32.77], [7.25, 1.51, 28.7], [3.62, 16.99, 27.91], [2.33, 3.99, 35.75], [2.69, 1.97, 32.77], [1.03, 2.48, 29.92], [1.51, 2.23, 26.52], [5.67, 2.64, 35.75], [6.02, 0.62, 32.77], [4.47, 3.28, 28.97], [4.56, 0.17, 26.41], [8.28, 5.34, 35.75], [8.64, 3.31, 32.77], [7.89, 4.99, 30.06], [7.75, 4.36, 26.28]], "relaxed_positions_A": [[0.88, 4.3, 7.45], [4.34, 0.21, 7.65], [3.85, 2.33, 7.52], [6.72, 5.98, 7.69], [1.56, 2.26, 7.83], [4.66, 6.6, 7.84], [2.48, 7.08, 7.73], [8.64, 2.02, 8.03], [8.04, 4.23, 7.99], [2.29, 0.02, 8.06], [1.75, 5.41, 9.15], [5.31, 7.93, 9.36], [5.32, 0.85, 9.44], [4.09, 5.29, 9.43], [4.47, 3.04, 9.53], [7.53, 7.35, 9.44], [6.68, 3.42, 9.66], [2.13, 3.16, 9.73], [8.82, 5.47, 9.67], [7.56, 1.28, 9.76], [8.54, 8.64, 11.07], [4.43, 6.73, 11.2], [2.1, 6.54, 11.15], [8.81, 2.34, 11.33], [7.74, 4.38, 11.41], [4.63, 0.0, 11.42], [6.66, 6.42, 11.47], [4.1, 2.22, 11.65], [1.75, 2.04, 11.64], [6.93, 0.08, 11.73], [7.93, 7.52, 13.01], [6.68, 3.27, 13.08], [4.1, 5.64, 13.1], [8.79, 5.32, 13.18], [1.74, 5.74, 13.25], [7.93, 1.37, 13.25], [2.08, 3.5, 13.32], [10.14, 7.94, 13.4], [0.86, 0.82, 13.42], [4.45, 3.42, 13.49], [3.95, 8.74, 14.82], [7.54, 4.51, 14.91], [6.93, 6.8, 14.92], [3.83, 1.87, 15.05], [4.64, 6.56, 15.14], [1.55, 2.19, 15.14], [8.54, 2.5, 15.24], [2.35, 6.32, 15.37], [1.74, 8.61, 15.38], [5.33, 4.38, 15.46], [7.93, 0.96, 16.8], [2.24, 3.55, 16.87], [8.43, 5.19, 16.89], [1.01, 0.88, 16.97], [7.54, 7.38, 17.04], [4.45, 3.01, 17.04], [9.77, 7.81, 17.11], [5.18, 7.49, 17.19], [5.7, 1.11, 17.2], [1.35, 5.61, 17.28], [5.45, 4.3, 18.61], [1.35, 2.32, 18.7], [8.27, 2.14, 18.71], [2.6, 6.7, 18.84], [4.64, 0.0, 18.93], [7.73, 4.38, 18.93], [3.58, 2.05, 19.03], [7.2, 6.61, 19.16], [4.83, 6.43, 19.17], [10.02, 4.45, 19.25], [4.85, 3.14, 20.59], [9.76, 7.64, 20.66], [1.02, 1.26, 20.68], [5.71, 0.94, 20.76], [7.93, 1.37, 20.83], [1.74, 5.74, 20.82], [5.18, 7.88, 20.88], [7.06, 3.57, 20.99], [3.94, 5.19, 20.97], [7.52, 7.8, 21.03], [0.89, 4.35, 22.43], [4.47, 0.12, 22.51], [3.85, 2.4, 22.49], [6.91, 6.27, 22.63], [1.56, 2.18, 22.76], [4.6, 6.55, 22.75], [2.33, 6.86, 22.8], [8.55, 1.93, 22.97], [7.92, 4.24, 23.01], [5.34, 17.49, 23.08], [1.72, 5.26, 24.34], [5.34, 7.9, 24.45], [5.36, 0.82, 24.49], [4.04, 5.17, 24.39], [4.45, 3.02, 24.55], [7.52, 7.4, 24.48], [6.71, 3.34, 24.63], [2.13, 3.09, 24.73], [8.79, 5.61, 24.7], [7.48, 1.18, 24.75], [7.06, 13.05, 7.45], [10.53, 8.96, 7.65], [10.04, 11.08, 7.52], [3.62, 14.73, 7.69], [7.75, 11.01, 7.83], [10.85, 15.35, 7.84], [8.67, 15.83, 7.73], [5.54, 10.77, 8.03], [4.95, 12.98, 7.99], [8.47, 8.77, 8.06], [7.94, 14.16, 9.15], [11.5, 16.68, 9.36], [2.23, 9.6, 9.44], [10.27, 14.04, 9.43], [10.66, 11.79, 9.53], [4.44, 16.1, 9.44], [3.59, 12.17, 9.66], [8.32, 11.91, 9.73], [5.72, 14.22, 9.67], [4.47, 10.03, 9.76], [5.45, 17.39, 11.07], [10.62, 15.48, 11.2], [8.28, 15.29, 11.15], [5.72, 11.09, 11.33], [4.65, 13.13, 11.41], [10.82, 8.75, 11.42], [3.57, 15.17, 11.47], [10.28, 10.97, 11.65], [7.94, 10.79, 11.64], [3.84, 8.83, 11.73], [4.83, 16.27, 13.01], [3.58, 12.02, 13.08], [10.29, 14.39, 13.1], [5.7, 14.07, 13.18], [7.93, 14.49, 13.25], [4.83, 10.12, 13.25], [8.27, 12.25, 13.32], [7.04, 16.69, 13.4], [7.04, 9.57, 13.42], [10.63, 12.17, 13.49], [10.14, 17.49, 14.82], [4.45, 13.26, 14.91], [3.83, 15.55, 14.92], [10.02, 10.62, 15.05], [10.83, 15.31, 15.14], [7.73, 10.94, 15.14], [5.45, 11.25, 15.24], [8.54, 15.07, 15.37], [7.93, 17.36, 15.38], [11.52, 13.13, 15.46], [4.83, 9.71, 16.8], [8.43, 12.3, 16.87], [5.33, 13.94, 16.89], [7.2, 9.63, 16.97], [4.45, 16.13, 17.04], [10.63, 11.76, 17.04], [6.68, 16.56, 17.11], [11.36, 16.24, 17.19], [2.6, 9.86, 17.2], [7.54, 14.36, 17.28], [2.35, 13.05, 18.61], [7.54, 11.07, 18.7], [5.18, 10.89, 18.71], [8.79, 15.45, 18.84], [10.83, 8.75, 18.93], [4.64, 13.13, 18.93], [9.77, 10.8, 19.03], [4.1, 15.36, 19.16], [11.02, 15.18, 19.17], [6.93, 13.2, 19.25], [11.03, 11.9, 20.59], [6.67, 16.4, 20.67], [7.19, 10.01, 20.67], [2.6, 9.69, 20.76], [4.83, 10.12, 20.81], [7.93, 14.5, 20.82], [11.37, 16.62, 20.9], [3.96, 12.34, 21.0], [10.13, 13.95, 20.98], [4.44, 16.54, 21.05], [7.05, 13.12, 22.44], [10.63, 8.86, 22.49], [10.01, 11.15, 22.47], [3.84, 15.02, 22.67], [7.72, 10.93, 22.74], [10.79, 15.3, 22.77], [8.52, 15.61, 22.81], [5.45, 10.69, 22.94], [4.81, 12.99, 23.03], [8.41, 8.75, 23.06], [7.91, 14.0, 24.33], [11.53, 16.66, 24.48], [2.18, 9.54, 24.48], [10.2, 13.91, 24.41], [10.58, 11.74, 24.54], [4.43, 16.15, 24.52], [3.54, 12.05, 24.56], [8.28, 11.82, 24.73], [5.7, 14.34, 24.87], [4.32, 9.89, 24.65], [1.7, 8.16, 35.94], [2.06, 6.14, 32.97], [1.81, 8.53, 30.14], [1.82, 5.58, 28.58], [4.32, 10.85, 35.94], [4.67, 8.83, 32.97], [4.3, 11.15, 30.25], [5.1, 9.21, 28.02], [5.03, 6.81, 35.94], [5.39, 4.79, 32.97], [4.93, 6.81, 30.21], [4.6, 6.4, 26.2], [7.65, 9.51, 35.94], [8.01, 7.48, 32.97], [7.74, 9.75, 30.35], [8.13, 7.51, 28.12], [10.27, 12.2, 35.94], [10.62, 10.18, 32.97], [10.41, 12.11, 29.15], [10.89, 8.78, 26.59], [3.6, 14.89, 35.94], [3.96, 12.87, 32.97], [3.73, 14.65, 30.11], [4.24, 12.86, 26.53], [6.22, 17.58, 35.94], [6.58, 15.56, 32.97], [6.57, 17.43, 30.05], [6.3, 14.92, 27.29], [6.94, 13.54, 35.94], [7.29, 11.52, 32.97], [7.1, 13.33, 30.12], [7.68, 11.12, 26.78], [9.55, 16.24, 35.94], [9.91, 14.21, 32.97], [9.61, 15.75, 29.71], [10.66, 15.22, 26.21], [9.08, 1.43, 35.94], [3.25, 16.91, 32.97], [7.18, 1.61, 29.16], [3.52, 17.17, 28.1], [2.41, 4.12, 35.94], [2.77, 2.1, 32.97], [1.04, 2.48, 30.17], [1.63, 2.37, 26.76], [5.75, 2.78, 35.94], [6.1, 0.75, 32.97], [4.44, 3.41, 29.3], [4.72, 0.2, 26.65], [8.36, 5.47, 35.94], [8.72, 3.44, 32.97], [7.88, 5.06, 30.22], [7.77, 4.35, 26.43]], "largest_force_eV_per_A": 0.058}, "notes_on_the_results": {"warnings": ["The joined cell has rearranged, moving an atom of Na in Na by 2.1 Å, and another search could end elsewhere.", "In the joined cell, through much of the slab of Na, some distances between neighbours have changed by about 0.4 Å beyond any strain, so it may no longer have the structure that is named."]}, "run_times": ["structure search with the learned potential PET-MAD and D3 (252 atoms): 457 s on 16 vCPUs (Intel Xeon).", "r²SCAN+rVV10 potentials and edges of a bulk crystal in our DFT code (40 atoms): 15 s on 16 vCPUs (AMD EPYC).", "HSE06 band edges of a bulk crystal in our DFT code (40 atoms): 206 s on 60 vCPUs (AMD EPYC).", "r²SCAN+rVV10 relaxation of a slab in our DFT code, 7 runs (200 to 252 atoms): 2,049 to 12,482 s each on 16 vCPUs (AMD EPYC, Intel Xeon).", "r²SCAN+rVV10 single point of a slab in our DFT code, 2 runs (252 atoms): 1,510 to 1,694 s each on 60 vCPUs (AMD EPYC).", "r²SCAN+rVV10 single point of a slab in our DFT code, 2 runs (200 atoms): 1,450 to 2,901 s each on 16 vCPUs (AMD EPYC, Intel Xeon).", "r²SCAN+rVV10 relaxation of a slab in our DFT code (52 atoms): 51 s on 16 vCPUs (Intel Xeon).", "r²SCAN+rVV10 single point of a slab in our DFT code (52 atoms): 65 s on 16 vCPUs (Intel Xeon)."]}